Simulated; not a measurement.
{"series": "Guests in VC, between the sites", "what_changes": "the guest", "about": "These values are gathered from the members' own records, and the series may have further members that aren't given here. A pair of members is compared in the methods that have both. The methods disagree on it if two put it in opposite orders, each by more than any stated margin, and it's otherwise too close to tell if one is within that margin. Signs are counted likewise. A percentage is null where the mean size is within the margin. Agreement between methods doesn't show that they're right.", "quantities": [{"quantity": "the solution energy from the guest's element, in eV", "methods_and_checks": ["The other methods are single points. These solution energies haven't been checked against measurements."], "members": [{"member": "Be"}, {"member": "Na"}, {"member": "Mg"}, {"member": "Al"}, {"member": "Si"}, {"member": "Ti"}, {"member": "Cr"}, {"member": "Mn"}, {"member": "Co"}, {"member": "Ni"}, {"member": "Cu"}, {"member": "Ga"}, {"member": "Ge"}, {"member": "Nb"}, {"member": "Mo"}, {"member": "Ru"}, {"member": "Rh"}, {"member": "Ag"}, {"member": "Cd"}, {"member": "In"}, {"member": "Sn"}, {"member": "Sb"}, {"member": "Ta"}, {"member": "W"}, {"member": "Re"}, {"member": "Os"}, {"member": "Ir"}, {"member": "Pt"}, {"member": "Au"}]}, {"quantity": "the migration barrier as an interstitial, along the easiest direction, in eV", "methods_and_checks": ["The other methods are single points. Interstitials' barriers in compounds haven't been checked against measurements."], "members": [{"member": "Be"}, {"member": "Na"}, {"member": "Mg"}, {"member": "Al"}, {"member": "Si"}, {"member": "Ti"}, {"member": "Cr"}, {"member": "Mn"}, {"member": "Co"}, {"member": "Ni"}, {"member": "Cu"}, {"member": "Ga"}, {"member": "Ge"}, {"member": "Nb"}, {"member": "Mo"}, {"member": "Ru"}, {"member": "Rh"}, {"member": "Ag"}, {"member": "Cd"}, {"member": "In"}, {"member": "Sn"}, {"member": "Sb"}, {"member": "Ta"}, {"member": "W"}, {"member": "Re"}, {"member": "Os"}, {"member": "Ir"}, {"member": "Pt"}, {"member": "Au"}]}]}